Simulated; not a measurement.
{"series": "Ordered monolayers: R = octyl; R–PO(OH)₂ → RPO₃H* + H*", "what_changes": "the face", "about": "These values are gathered from the members' own records, and the series may have further members that aren't given here. A pair of members is compared in the methods that have both. The methods disagree on it if two put it in opposite orders, each by more than any stated margin, and it's otherwise too close to tell if one is within that margin. Signs are counted likewise. A percentage is null where the mean size is within the margin. Agreement between methods doesn't show that they're right.", "quantities": [{"quantity": "the energy of the equation, per molecule, in eV", "members": [{"member": "bare GaN(10-10)", "note": "At 4.06 molecules per nm². Protons moved as it relaxed. In each cell the molecules have given 3 to the face, where by the equation they give 2. The values are of the relaxed structure.", "rev-vdW-DF2": -4.84, "r²SCAN+rVV10": -5.2, "optB88-vdW": -5.29, "BEEF-vdW": -4.41}, {"member": "bare MgO(100)", "note": "At 4.55 molecules per nm². Protons moved as it relaxed. In each cell the molecules have given 3 to the face, where by the equation they give 2. The values are of the relaxed structure. The molecules have pulled 1 Mg a cell out of the face, so they may go on to etch it.", "rev-vdW-DF2": -3.15, "r²SCAN+rVV10": -3.46, "optB88-vdW": -3.61, "BEEF-vdW": -2.63}, {"member": "bare RuO₂(110)", "note": "At 3.40 molecules per nm². A run with spin in rev-vdW-DF2, on the relaxations' k-points, kept 1.0 μB a cell, which the values leave out.", "rev-vdW-DF2": -3.6, "r²SCAN+rVV10": -3.88, "optB88-vdW": -4.0, "BEEF-vdW": -2.85}, {"member": "bare anatase TiO₂(101)", "note": "At 5.17 molecules per nm². Protons moved as it relaxed. In each cell the molecules have given 1 to the face, where by the equation they give 2. The values are of the relaxed structure.", "rev-vdW-DF2": -2.46, "r²SCAN+rVV10": -2.68, "optB88-vdW": -2.89, "BEEF-vdW": -1.73}, {"member": "bare hexagonal La₂O₃(0001)", "note": "At 3.74 molecules per nm². Protons moved as it relaxed. In each cell the molecules have given 4 to the face, where by the equation they give 2. The values are of the relaxed structure. One of the face's La has moved by 1.6 Å under the layer, and the values include that change of the face.", "rev-vdW-DF2": -4.07, "r²SCAN+rVV10": -4.4, "optB88-vdW": -4.49, "BEEF-vdW": -3.66}, {"member": "bare monoclinic HfO₂(-111)", "note": "At 4.58 molecules per nm². A proton has passed between the cell's heads, which hold 0 and 2 acidic H, so the equation gives only their average form.", "rev-vdW-DF2": -3.21, "r²SCAN+rVV10": -3.52, "optB88-vdW": -3.56, "BEEF-vdW": -2.45}, {"member": "bare monoclinic HfO₂(001)", "note": "At 3.79 molecules per nm².", "rev-vdW-DF2": -3.91, "r²SCAN+rVV10": -4.3, "optB88-vdW": -4.34, "BEEF-vdW": -3.01}, {"member": "bare monoclinic WO₃(001)", "note": "At 3.69 molecules per nm². Protons moved as it relaxed. In each cell the molecules have given none to the face, where by the equation they give 2. The values are of the relaxed structure.", "rev-vdW-DF2": -2.48, "r²SCAN+rVV10": -2.62, "optB88-vdW": -2.89, "BEEF-vdW": -1.79}, {"member": "bare monoclinic ZrO₂(-111)", "note": "At 4.51 molecules per nm². A proton has passed between the cell's heads, which hold 0 and 2 acidic H, so the equation gives only their average form.", "rev-vdW-DF2": -3.08, "r²SCAN+rVV10": -3.36, "optB88-vdW": -3.44, "BEEF-vdW": -2.35}, {"member": "bare monoclinic ZrO₂(001)", "note": "At 3.73 molecules per nm².", "rev-vdW-DF2": -3.78, "r²SCAN+rVV10": -4.11, "optB88-vdW": -4.21, "BEEF-vdW": -2.86}, {"member": "bare rutile GeO₂(110)", "note": "At 3.74 molecules per nm².", "rev-vdW-DF2": -3.12, "r²SCAN+rVV10": -3.52, "optB88-vdW": -3.52, "BEEF-vdW": -2.26}, {"member": "bare rutile SnO₂(110)", "note": "At 3.11 molecules per nm². A proton has passed between the cell's heads, which hold 0 and 2 acidic H, so the equation gives only their average form.", "rev-vdW-DF2": -3.83, "r²SCAN+rVV10": -4.28, "optB88-vdW": -4.23, "BEEF-vdW": -3.22}, {"member": "bare rutile TiO₂(110)", "note": "At 3.49 molecules per nm². Protons moved as it relaxed. In each cell the molecules have given 1 to the face, where by the equation they give 2. The values are of the relaxed structure.", "rev-vdW-DF2": -2.93, "r²SCAN+rVV10": -3.2, "optB88-vdW": -3.35, "BEEF-vdW": -2.21}, {"member": "bare tetragonal SrTiO₃(001), SrO-ended", "note": "At 4.95 molecules per nm². This slab is thin: with four more planes, one layer's change of work function grew by 0.29 eV (12%), and the energy moved by at most 0.05 eV (4%). ", "rev-vdW-DF2": -3.26, "r²SCAN+rVV10": -3.51, "optB88-vdW": -3.7, "BEEF-vdW": -2.77}, {"member": "bare tetragonal SrTiO₃(001), TiO₂-ended", "note": "At 4.95 molecules per nm². A proton has passed between the cell's heads, which hold 0 and 1 and 2 acidic H, so the equation gives only their average form.", "rev-vdW-DF2": -3.04, "r²SCAN+rVV10": -3.33, "optB88-vdW": -3.47}, {"member": "bare wurtzite ZnO(10-10)", "note": "At 3.98 molecules per nm². A proton has passed between the cell's heads, which hold 0 and 2 acidic H, so the equation gives only their average form.", "rev-vdW-DF2": -3.46, "r²SCAN+rVV10": -3.71, "optB88-vdW": -3.87, "BEEF-vdW": -3.08}, {"member": "bare α-Al₂O₃(0001)", "note": "At 5.11 molecules per nm². Protons moved as it relaxed. In each cell the molecules have given 2 to the face, where by the equation they give 1. The values are of the relaxed structure. One of the face's Al has moved by 1.9 Å under the layer, and the values include that change of the face.", "rev-vdW-DF2": -3.95, "r²SCAN+rVV10": -4.3, "optB88-vdW": -4.42, "BEEF-vdW": -3.18}, {"member": "bare α-Al₂O₃(1-102)", "note": "At 4.11 molecules per nm².", "rev-vdW-DF2": -4.56, "r²SCAN+rVV10": -4.95, "optB88-vdW": -4.99, "BEEF-vdW": -3.89}, {"member": "bare β-Ga₂O₃(010)", "note": "At 4.37 molecules per nm². The values are for the face as it was prepared, unless a doubt says otherwise. Protons moved as it relaxed. In each cell the molecules have given 4 to the face, where by the equation they give 3. The values are of the relaxed structure.", "rev-vdW-DF2": -3.78, "r²SCAN+rVV10": -4.16, "optB88-vdW": -4.21, "BEEF-vdW": -3.15}, {"member": "bare β-Ga₂O₃(010), rebuilt into ridges", "note": "At 4.37 molecules per nm². Protons moved as it relaxed. In each cell the molecules have given 6 to the face, where by the equation they give 3. The values are of the relaxed structure. Protons have made water of 1 of the face's own O in each cell, which stays in the layer. One of the face's O has moved by 3.2 Å under the layer, and the values include that change of the face.", "rev-vdW-DF2": -3.43, "r²SCAN+rVV10": -3.86, "optB88-vdW": -3.87, "BEEF-vdW": -2.72}]}, {"quantity": "the change of work function, in eV"}]}